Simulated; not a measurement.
{"material": "Fm-3m Tl₂PtCl₆(110) on Pn-3m SiC₂N₄(110)", "family": "junctions of semiconductors and insulators", "design": {"substrate": "SiC2N4", "film": "Tl2PtCl6", "fit": 1}, "method": "One abrupt interface between two stoichiometric slabs in vacuum, at 0 K, with the film strained to the substrate. Indices are on the axes of each space group's standard setting. Each crystal was relaxed beforehand in r²SCAN+rVV10 in VASP. The learned potential PET-MAD ranked its faces and endings, and with D3 chose the arrangement, and but for magnetic metals and some other magnets set the film's thinning and inner displacements and each slab's far face, which DFT holds as they are. r²SCAN+rVV10 in our DFT code (PAW, 480 eV, dipole correction) relaxed up to 6 Å on each side of the interface, and the same atoms of each slab alone, for up to three pairs of endings. The values are those of the pair with the highest work of separation less the cost of its two cuts, which is the potential's less what the bare slabs gain in DFT. Band edges are those of the unstrained bulk crystals in HSE06, plus any spin–orbit shift from r²SCAN in VASP, lined up by the atoms' potentials in each slab's middle, and followed to the interface along any field there.", "check_against_measurements": {"summary": "The valence offsets were compared with published measurements on 103 pairs, whatever face was measured, and the conduction offsets on 40, many of them derived from measured gaps. They were 0.91 and 0.93 eV off (root mean square). Half of the valence offsets were within 0.38 eV, but 19 missed by over 1 eV, and the worst by 3.9 eV. Sorted afterwards, those with a face that is said to be made neutral by a partly filled plane, or with a warning of a field, did no better than predicting no change, and those with a gap of over 6 eV were about 1.2 eV off. The work and the dipole are unchecked. About a fifth of the library was added after this comparison: most of its magnets, ordered alloys and semimetals, every crystal of over 24 atoms, and those with Pr, Nd or a noble gas.", "properties": {"valence offset": {"bar": "missed, with a mean error in a change of 0.92 eV, against a bar of 0.35 and 1.76 for predicting no change", "least_change_taken_as_resolved": "0.95 eV"}, "conduction offset": {"bar": "missed, with a mean error in a change of 0.70 eV, against a bar of 0.35 and 1.42 for predicting no change", "least_change_taken_as_resolved": "0.95 eV"}}}, "known_limit": "Our DFT code often warns that a k-mesh, which is shifted off Γ, lacks the crystal's symmetry. For 107 bulk crystals with that warning, the HSE06 gaps were within 0.1 eV of VASP's. Its effect on the slabs is untested.", "warnings": ["Nothing tests how far the two crystals would react in time, or whether this interface could be grown. Other faces, endings or oxygen contents can give very different values."], "caution": "Some of these results are doubtful; see the notes after them.", "substrate": {"formula": "SiC2N4", "space_group": "Pn-3m", "lattice_lengths_A": [6.639, 6.639, 6.639], "face": "(110)", "cells_in_the_ending": 1, "outer_planes_before_relaxing": "N, C at 1.0 Å, N at 2.0 Å (the cut goes through a plane of N₂, and leaves it partly filled, with N)", "on_the_relaxed_bare_face": "each element's outermost atom lies at a depth of 0.0 Å for N, 0.0 Å for C and 0.7 Å for Si", "hse06_gap_eV": 5.56, "r2scan_rvv10_gap_without_spin_orbit_coupling_eV": 4.79, "spin_orbit_coupling_included": false, "bare_ionisation_energy_eV": 7.13, "bare_electron_affinity_eV": 1.56}, "film": {"formula": "Tl2PtCl6", "space_group": "Fm-3m", "lattice_lengths_A": [9.698, 9.698, 9.698], "face": "(110)", "cells_in_the_ending": 1, "outer_planes_before_relaxing": "Cl₂, Tl₂PtCl₂ at 1.6 Å (the cut goes through a plane of Cl₄, and leaves it partly filled, with Cl₂)", "on_the_relaxed_bare_face": "each element's outermost atom lies at a depth of 0.0 Å for Cl, 1.6 Å for Pt and 1.8 Å for Tl", "note": "The lattice lengths are the unstrained crystal's, and the bare levels the strained film's.", "hse06_gap_eV": 2.56, "r2scan_rvv10_gap_without_spin_orbit_coupling_eV": 1.67, "spin_orbit_coupling_included": true, "bare_ionisation_energy_eV": 7.77, "bare_electron_affinity_eV": 5.21}, "fit": "1 cell of Tl₂PtCl₆(110) on 1 of SiC₂N₄(110), with [1-10] along [001], in 62.3 Å² and 110 atoms; the film is strained by −3.2% and −3.2% in the plane and +3.5% along its normal", "values": {"valence_offset_eV": -0.06, "conduction_offset_eV": -3.06, "work_of_separation_J_per_m2": 0.25, "shortest_distance_across_A": 2.14, "interface_dipole_eV": 0.59, "alignment": "between types I and II, as the two valence edges are nearly level"}, "standard_errors": {"valence_offset_eV": 0.14, "conduction_offset_eV": 0.14, "interface_dipole_eV": 0.14}, "definitions": {"valence_offset_eV": "The film's valence edge less the substrate's.", "conduction_offset_eV": "The film's conduction edge less the substrate's.", "work_of_separation_J_per_m2": "The energy to part the interface into two relaxed slabs, with the film still strained.", "shortest_distance_across_A": "The shortest distance between an atom of the substrate and one of the film.", "interface_dipole_eV": "How far joining raises the film's levels against the substrate's, from where a common vacuum level puts them.", "standard_errors": "Rough allowances for tied endings, a field in a slab, charge in r²SCAN's bands or a semimetal's gap on the k-mesh. They aren't statistical, and leave out the method's own error."}, "search": ["the learned potential PET-MAD, with D3's dispersion, relaxed 32 placings, and has a work of separation of 0.73 J/m² for this one", "SiC₂N₄ ends, before relaxing and in one cell of its face, in N, C at 1.0 Å, N at 2.0 Å (the cut goes through a plane of N₂, and leaves it partly filled, with N)", "Tl₂PtCl₆ ends, before relaxing and in one cell of its face, in Cl₂, Tl₂PtCl₂ at 1.6 Å (the cut goes through a plane of Cl₄, and leaves it partly filled, with Cl₂)"], "other_endings": [], "bonding": "shortest distance across 2.14 Å (Cl–Si, the film's atom first); contacts within 1.17 times their covalent radii and 0.7 Å of both atoms' shortest: Cl–Si 1.6 per nm² at 2.14 Å", "structure": {"cell_A": [[6.639, 0.0, 0.0], [0.0, 9.39, 0.0], [0.0, 0.0, 53.76]], "symbols": "N C N Si Si C C N N N N N N C C N N Si Si C C N N N N N N C C N N Si Si C C N N N N N N C C N N Si Si C C N N N N N C N Cl Cl Tl Tl Pt Cl Cl Cl Cl Cl Cl Tl Tl Pt Cl Cl Cl Cl Cl Cl Tl Tl Pt Cl Cl Cl Cl Cl Cl Tl Tl Pt Cl Cl Cl Cl Cl Cl Tl Tl Pt Cl Cl Cl Cl Cl Cl Tl Tl Pt Cl Cl Cl Cl", "substrate_atoms": 56, "positions_from_the_learned_potential_A": [[1.83, 4.97, 6.9], [1.46, 5.06, 8.02], [1.13, 5.14, 9.24], [6.59, 5.15, 10.35], [3.69, 0.44, 10.88], [4.73, 7.36, 10.48], [5.07, 2.67, 10.24], [3.88, 8.24, 10.72], [5.46, 6.46, 10.26], [4.66, 1.5, 10.13], [5.55, 3.74, 10.31], [2.43, 1.0, 11.78], [0.52, 5.23, 11.94], [1.7, 0.45, 12.6], [1.46, 4.98, 12.66], [0.97, 0.0, 13.41], [2.35, 4.69, 13.41], [0.0, 0.0, 14.78], [3.32, 4.69, 14.78], [4.98, 2.35, 14.78], [4.98, 7.04, 14.78], [4.29, 3.33, 14.78], [5.67, 1.37, 14.78], [4.29, 6.06, 14.78], [5.67, 8.02, 14.78], [2.35, 4.69, 16.14], [0.97, 0.0, 16.14], [1.66, 4.69, 17.12], [1.66, 0.0, 17.12], [0.97, 4.69, 18.11], [2.35, 0.0, 18.11], [0.0, 4.69, 19.47], [3.32, 0.0, 19.47], [4.98, 7.04, 19.47], [4.98, 2.35, 19.47], [4.29, 8.02, 19.47], [5.67, 6.06, 19.47], [4.29, 1.37, 19.47], [5.67, 3.33, 19.47], [2.32, 0.06, 20.83], [0.97, 4.69, 20.87], [1.25, 9.05, 21.23], [1.45, 4.11, 21.8], [0.16, 8.7, 21.62], [1.92, 3.52, 22.76], [6.29, 8.08, 23.14], [3.44, 3.41, 23.47], [4.67, 0.9, 23.71], [4.88, 5.65, 22.84], [3.93, 1.84, 23.57], [5.36, 9.32, 23.86], [4.52, 4.49, 22.79], [5.24, 6.79, 22.79], [0.92, 7.55, 24.06], [1.51, 8.16, 24.98], [2.08, 8.65, 25.91], [6.23, 8.63, 46.85], [2.88, 8.64, 46.86], [4.56, 6.35, 45.1], [4.56, 1.55, 45.1], [1.24, 8.64, 45.22], [1.24, 1.58, 45.22], [1.24, 6.31, 45.2], [2.87, 8.64, 43.54], [6.25, 8.64, 43.54], [2.93, 3.94, 43.25], [6.19, 3.94, 43.26], [1.24, 1.54, 41.6], [1.24, 6.35, 41.6], [4.56, 3.94, 41.59], [4.56, 6.27, 41.6], [4.56, 1.62, 41.6], [6.18, 3.94, 39.92], [2.94, 3.94, 39.91], [6.26, 8.64, 39.7], [2.86, 8.64, 39.7], [4.57, 6.25, 38.04], [4.56, 1.63, 38.03], [1.24, 8.64, 38.04], [1.24, 1.58, 38.03], [1.24, 6.31, 38.04], [2.86, 8.64, 36.37], [6.26, 8.64, 36.37], [2.94, 3.95, 36.16], [6.18, 3.94, 36.15], [1.25, 1.56, 34.49], [1.24, 6.33, 34.49], [4.56, 3.94, 34.49], [4.56, 6.27, 34.49], [4.56, 1.62, 34.49], [6.18, 3.94, 32.82], [2.94, 3.94, 32.82], [6.26, 8.64, 32.61], [2.86, 8.64, 32.61], [4.57, 6.23, 30.95], [4.56, 1.66, 30.94], [1.25, 8.64, 30.94], [1.25, 1.59, 30.93], [1.24, 6.31, 30.93], [2.91, 8.65, 29.3], [6.25, 8.64, 29.28], [2.98, 3.94, 28.83], [6.16, 3.9, 28.87], [1.32, 1.3, 27.29], [1.3, 6.48, 27.48], [4.64, 3.94, 27.18], [4.63, 6.28, 27.18], [4.58, 1.6, 27.16], [6.3, 3.91, 25.55], [2.93, 4.05, 25.48]], "relaxed_positions_A": [[1.83, 4.97, 6.9], [1.46, 5.06, 8.02], [1.13, 5.14, 9.24], [6.59, 5.15, 10.35], [3.69, 0.44, 10.88], [4.73, 7.36, 10.48], [5.07, 2.67, 10.24], [3.88, 8.24, 10.72], [5.46, 6.46, 10.26], [4.66, 1.5, 10.13], [5.55, 3.74, 10.31], [2.43, 1.0, 11.78], [0.52, 5.23, 11.94], [1.7, 0.45, 12.6], [1.46, 4.98, 12.66], [0.97, 0.0, 13.41], [2.35, 4.69, 13.41], [0.0, 0.0, 14.78], [3.32, 4.69, 14.78], [4.98, 2.35, 14.78], [4.98, 7.04, 14.78], [4.29, 3.33, 14.78], [5.67, 1.37, 14.78], [4.29, 6.06, 14.78], [5.67, 8.02, 14.78], [2.35, 4.69, 16.14], [0.97, 0.0, 16.14], [1.66, 4.69, 17.12], [1.66, 0.0, 17.12], [0.97, 4.69, 18.11], [2.35, 0.0, 18.11], [0.0, 4.69, 19.47], [3.32, 0.0, 19.47], [4.98, 7.04, 19.47], [4.98, 2.35, 19.47], [4.29, 8.02, 19.47], [5.67, 6.06, 19.47], [4.29, 1.37, 19.47], [5.67, 3.33, 19.47], [2.31, 0.06, 20.82], [0.97, 4.71, 20.86], [1.24, 9.06, 21.23], [1.47, 4.11, 21.78], [0.16, 8.72, 21.64], [1.95, 3.53, 22.72], [6.27, 8.06, 23.14], [3.46, 3.41, 23.48], [4.64, 0.86, 23.73], [4.91, 5.62, 22.8], [3.93, 1.84, 23.61], [5.3, 9.26, 23.87], [4.56, 4.45, 22.77], [5.24, 6.76, 22.73], [0.91, 7.56, 24.06], [1.47, 8.16, 25.02], [2.02, 8.63, 25.96], [6.24, 8.64, 46.79], [2.9, 8.64, 46.8], [4.57, 6.36, 45.04], [4.57, 1.55, 45.04], [1.25, 8.65, 45.17], [1.25, 1.59, 45.16], [1.25, 6.31, 45.15], [2.88, 8.65, 43.48], [6.26, 8.65, 43.48], [2.94, 3.95, 43.19], [6.2, 3.95, 43.2], [1.26, 1.55, 41.55], [1.25, 6.35, 41.54], [4.57, 3.95, 41.53], [4.57, 6.28, 41.54], [4.57, 1.63, 41.54], [6.19, 3.95, 39.86], [2.96, 3.95, 39.86], [6.28, 8.65, 39.65], [2.87, 8.65, 39.64], [4.58, 6.26, 37.98], [4.57, 1.64, 37.98], [1.25, 8.65, 37.98], [1.26, 1.59, 37.98], [1.26, 6.32, 37.98], [2.87, 8.64, 36.31], [6.28, 8.65, 36.31], [2.96, 3.95, 36.1], [6.19, 3.95, 36.1], [1.26, 1.57, 34.43], [1.25, 6.34, 34.43], [4.57, 3.95, 34.43], [4.57, 6.28, 34.43], [4.57, 1.62, 34.43], [6.19, 3.95, 32.77], [2.96, 3.95, 32.76], [6.28, 8.65, 32.55], [2.87, 8.65, 32.55], [4.57, 6.23, 30.85], [4.57, 1.67, 30.86], [1.26, 8.65, 30.9], [1.26, 1.59, 30.9], [1.25, 6.32, 30.89], [2.91, 8.66, 29.26], [6.27, 8.66, 29.23], [2.99, 3.94, 28.83], [6.18, 3.89, 28.9], [1.34, 1.34, 27.28], [1.31, 6.46, 27.5], [4.66, 3.94, 27.19], [4.65, 6.28, 27.22], [4.58, 1.62, 27.14], [6.32, 3.93, 25.57], [2.94, 4.1, 25.44]], "largest_force_eV_per_A": 0.036}, "notes_on_the_results": {"warnings": ["The slab of SiC₂N₄ carries a field, by which its levels are put 0.91 eV higher at the interface than in its middle. The values are less sure for that.", "Alone, the slab of SiC₂N₄ has states deep in its gap, as a face that isn't fully reconstructed does. Its bare levels, the dipole and the work may therefore be far from a real surface's, and so may the line-up where the crystals hardly bond.", "Tl₂PtCl₆'s bare levels, and so the dipole, are those of its partly filled plane, and may be far from a real surface's. So may the line-up, where the crystals hardly bond.", "The joined cell has rearranged, moving an atom of N in SiC₂N₄ by 2.3 Å, and another search could end elsewhere.", "Alone, the slab of SiC₂N₄ has rearranged, moving an atom of N by 3.4 Å. Its bare levels are that slab's, and the work is measured against it.", "In the joined cell, through much of the slab of SiC₂N₄, some distances between neighbours have changed by about 1.0 Å beyond any strain, so it may no longer have the structure that is named."]}, "run_times": ["structure search with the learned potential PET-MAD and D3 (110 atoms): 428 s on 16 vCPUs (Intel Xeon).", "r²SCAN+rVV10 potentials and edges of a bulk crystal in our DFT code, 2 runs (9 to 14 atoms): 5 to 7 s each on 16 vCPUs (AMD EPYC).", "HSE06 band edges of a bulk crystal in our DFT code, 2 runs (9 to 14 atoms): 7 to 12 s each on 16 vCPUs (AMD EPYC).", "r²SCAN+rVV10 relaxation of a slab in our DFT code, 4 runs (54 to 110 atoms): 97 to 345 s each on 16 vCPUs (Intel Xeon).", "r²SCAN+rVV10 single point of a slab in our DFT code, 3 runs (54 to 110 atoms): 26 to 149 s each on 16 vCPUs (AMD EPYC, Intel Xeon)."]}